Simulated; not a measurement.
{"property": "how strain changes a point defect's energies", "host": "monoclinic ZrO2", "formula": "ZrO2", "defect": "F on a site of O paired with Y on a site of Zr", "symbol": "F_O–Y_Zr", "method": "Plane-wave PAW DFT, in a supercell of 144 sites with one k-point away from Γ, Gaussian smearing of 0.01 eV and no symmetry, at 0 K and without vibrations, dispersion or spin–orbit coupling. Each charge starts from its own lowest site, structure and spin, which a search of many sites, rebonded shapes and random moves had found in r²SCAN and HSE06, without strain and with an older build. HSE06 relaxed the atoms to 0.005 eV/Å without strain, and to 0.01 at each strain of the series. DD-r²SCAN, r²SCAN and HSEsol each moved the atoms again, without strain. Each method has its own lattice and elastic constants, and its cutoff's middle is 510 eV in HSE06, 570 eV in DD-r²SCAN, 570 eV in r²SCAN and 570 eV in HSEsol. DD-r²SCAN is a dielectric-dependent global hybrid on r²SCAN, whose 20.6% of exact exchange is the inverse of r²SCAN's optical permittivity. Each relaxed cell was searched for lower electronic states, with an open shell's net spin held. A strained one starts from the unstrained structure and magnetic order, so another form may come lower under strain. Dipoles come from the stress less the perfect supercell's, averaged over the defect's own symmetry. Charged formation energies have Kumagai and Oba's correction, with r²SCAN's static permittivity and its slope in the strain. Their dipoles take the band edge's own slope, in place of the program's estimated offset.", "known_error": "Against measurements, and as a share of their mean size, HSE06 missed the volumes of 12 dopants in Si, Ge, GaAs and diamond by 20% on average, the pressure shifts of 16 levels in Si, Ge, GaAs and InP by 19%, and the traceless dipoles of 6 defects in Si and diamond by 26%, with every clear sign right. Most of those levels' shifts are largely the band's own. No other host was checked, and so no oxide or nitride.", "definitions": "Strain and stress are positive in tension. The conventional cell's a lies along x and its b in the plane of x and y, and tensors are listed as xx, yy, zz, yz, xz and xy. The elastic dipole is minus the formation energy's slope in the strain, with the atoms' chemical potentials fixed. The relaxation volume is that energy's slope in the pressure, where 1 Å³ is 6.24 meV/GPa. It's the crystal's change of volume at a fixed number of sites. An atom's listed neighbours are only its nearest, and may leave out bonds that are over about a tenth longer. A charged defect's values depend on where its electrons go, and have the Fermi level tied to the valence band's top unless they name the conduction band. Where a strain splits either edge, dipoles and slopes take its mean, while the series takes the highest valence state and the lowest conduction one. Under biaxial strain the crystal is a film on the named plane with a free face, and under uniaxial stress a bar along the named direction with free sides, both by linear elasticity. The values hold only for the printed form and its copies under the host's symmetry. Any form on an unlike site or along an unlike bond wasn't strained, though it can lie close in energy and have slopes of the other sign.", "notes": ["All the methods share a supercell and k-point that needn't have the host's symmetry. Where an unpaired electron has nearly equal orbitals to choose from, that can pick one or turn the dipole.", "r²SCAN has no value for the charge +1, since a carrier spread over the supercell.", "r²SCAN has no value for the charge -1, since a carrier spread over the supercell.", "In HSE06 the charge -1 has a carrier that is only weakly bound, and spreads over many atoms. Its dipole's shape and axis may follow the supercell and its k-point, so those, its slopes and its series away from pure pressure are unreliable in every method."], "host_crystal": {"space_group": "P2_1/c", "a_b_c_Å": {"HSE06": [5.15, 5.197, 5.323], "DD-r²SCAN": [5.135, 5.199, 5.305], "r²SCAN": [5.153, 5.225, 5.33], "HSEsol": [5.11, 5.179, 5.268]}, "β_in_HSE06_degrees": 99.6, "volume_per_atom_Å3": {"HSE06": 11.71, "DD-r²SCAN": 11.65, "r²SCAN": 11.8, "HSEsol": 11.46}, "bulk_modulus_GPa": {"HSE06": 203, "DD-r²SCAN": 185, "r²SCAN": 176, "HSEsol": 183}, "elastic_constants_in_HSE06_GPa": {"C11": 344, "C12": 177, "C13": 107, "C15": 45, "C22": 393, "C23": 170, "C25": -6, "C33": 293, "C35": 1, "C44": 87, "C46": -10, "C55": 92, "C66": 130}, "band_gap_eV": {"HSE06": 5.3, "DD-r²SCAN": 6.02, "r²SCAN": 4.15, "HSEsol": 5.23}, "gap_under_pressure_meV_per_GPa": {"HSE06": -3.6, "DD-r²SCAN": 1.9, "r²SCAN": 0.8, "HSEsol": 6.7}, "dipole_to_add_per_unit_charge_for_the_conduction_band_in_HSE06_eV": [0.1, 3.7, -3.5, 0.0, -2.1, 0.0]}, "states": [{"charge": 1, "net_spin_μB": 1, "structure_in_HSE06": {"point_group_within_0.04_Å": "1", "in_words": "One Y has 6 O at 2.16 to 2.40 Å and 1 F at 2.22 Å, and lies on a site of Zr, which in the perfect crystal has 7 neighbours at a mean 2.15 Å. One F has 1 Zr at 2.12 Å, 1 Y at 2.22 Å, 1 Zr at 2.28 Å and 1 O at 2.51 Å, and lies on a site of O, which in the perfect crystal has 3 neighbours at a mean 2.08 Å. The largest moments, in μB, are 0.73 on O.", "nearest_atoms_Å": ["Y 0.64 0.85 -0.32", "F -0.66 -0.82 0.35", "Zr -2.44 -1.94 0.07", "O -1.23 1.85 -0.71", "O 1.35 2.30 1.14", "O 1.76 2.33 -1.59", "O 2.17 -0.43 -1.42", "Zr 0.19 -1.49 2.36", "O 1.69 -0.36 1.35", "O -0.28 -0.07 -2.34", "O -1.56 -2.53 1.95"]}, "Bader_charges_and_volumes_in_HSE06": "Y +2.28 e and 11.6 Å³; F -0.81 e and 11.8 Å³; the perfect host's O -1.36 e and 12.7 Å³; the perfect host's Zr +2.73 e and 9.8 Å³", "elastic_dipole_eV": {"HSE06": [8.3, 9.7, 8.4, -0.7, 1.6, 0.1], "DD-r²SCAN": [7.5, 10.4, 6.8, -0.5, 1.9, -0.5], "HSEsol": [6.8, 8.1, 5.0, -1.4, 2.3, 0.8]}, "relaxation_volume_Å3": {"HSE06": 6.5, "DD-r²SCAN": 5.7, "HSEsol": 4.4}, "relaxation_volume_with_the_Fermi_level_at_the_conduction_band_Å3": {"HSE06": 5.9, "DD-r²SCAN": 6.0, "HSEsol": 5.5}, "slopes_of_the_formation_energy": {"meV_per_%_of_biaxial_strain": {"(0 0 1)": {"HSE06": -93, "DD-r²SCAN": -103, "HSEsol": -93}}, "meV_per_%_of_strain_under_uniaxial_stress": {"[1 0 0]": {"HSE06": -24, "DD-r²SCAN": -16, "HSEsol": -19}}}}, {"charge": 0, "net_spin_μB": 0, "structure_in_HSE06": {"point_group_within_0.1_Å": "1", "in_words": "One Y has 6 O at 2.16 to 2.34 Å and 1 F at 2.24 Å, and lies on a site of Zr, which in the perfect crystal has 7 neighbours at a mean 2.15 Å. One F has 2 Zr at 2.13 to 2.26 Å, 1 Y at 2.24 Å and 1 O at 2.50 Å, and lies on a site of O, which in the perfect crystal has 3 neighbours at a mean 2.08 Å.", "nearest_atoms_Å": ["Y 0.65 0.83 -0.36", "F -0.67 -0.81 0.39", "Zr -2.44 -1.94 0.08", "O -1.23 1.85 -0.67", "O 1.35 2.31 1.14", "O 1.79 2.35 -1.59", "O -0.21 0.01 -2.28", "Zr 0.19 -1.48 2.37", "O 2.25 -0.42 -1.38", "O 1.68 -0.36 1.36", "O -1.56 -2.54 1.95"]}, "Bader_charges_and_volumes_in_HSE06": "Y +2.28 e and 11.5 Å³; F -0.82 e and 11.7 Å³", "elastic_dipole_eV": {"HSE06": [9.2, 8.1, 7.4, -0.6, 1.6, 2.7], "DD-r²SCAN": [9.0, 8.3, 7.0, -0.5, 1.7, 2.7], "r²SCAN": [8.6, 7.9, 6.7, -0.5, 1.6, 2.6], "HSEsol": [8.8, 8.1, 6.9, -0.6, 1.7, 2.7]}, "relaxation_volume_Å3": {"HSE06": 6.3, "DD-r²SCAN": 6.4, "r²SCAN": 6.4, "HSEsol": 6.3}, "slopes_of_the_formation_energy": {"meV_per_%_of_biaxial_strain": {"(0 0 1)": {"HSE06": -96, "DD-r²SCAN": -97, "r²SCAN": -92, "HSEsol": -96}}, "meV_per_%_of_strain_under_uniaxial_stress": {"[1 0 0]": {"HSE06": -41, "DD-r²SCAN": -42, "r²SCAN": -40, "HSEsol": -41}}}}, {"charge": -1, "net_spin_μB": 1, "structure_in_HSE06": {"point_group_within_0.04_Å": "1", "in_words": "One Y has 6 O at 2.16 to 2.33 Å and 1 F at 2.23 Å, and lies on a site of Zr, which in the perfect crystal has 7 neighbours at a mean 2.15 Å. One F has 2 Zr at 2.17 to 2.24 Å, 1 Y at 2.23 Å and 2 O at 2.50 to 2.58 Å, and lies on a site of O, which in the perfect crystal has 3 neighbours at a mean 2.08 Å. The largest moments, in μB, are 0.35 on Zr.", "nearest_atoms_Å": ["Y 0.63 0.85 -0.35", "F -0.65 -0.82 0.38", "O -1.24 1.87 -0.66", "Zr -2.47 -1.98 0.11", "O 1.34 2.33 1.15", "Zr 0.18 -1.45 2.36", "O 1.77 2.38 -1.57", "O -0.21 0.04 -2.29", "O 2.24 -0.39 -1.37", "O 1.68 -0.33 1.37", "O -1.58 -2.51 1.97"]}, "Bader_charges_and_volumes_in_HSE06": "Y +2.27 e and 11.5 Å³; F -0.82 e and 11.8 Å³", "elastic_dipole_eV": {"HSE06": [13.3, 8.8, 7.4, 0.1, -0.8, 0.5], "DD-r²SCAN": [14.2, 8.8, 9.3, 0.1, -1.0, 0.2], "HSEsol": [14.0, 8.5, 9.4, 0.1, -1.1, 0.6]}, "relaxation_volume_Å3": {"HSE06": 8.0, "DD-r²SCAN": 10.1, "HSEsol": 10.2}, "relaxation_volume_with_the_Fermi_level_at_the_conduction_band_Å3": {"HSE06": 8.6, "DD-r²SCAN": 9.8, "HSEsol": 9.1}, "slopes_of_the_formation_energy": {"meV_per_%_of_biaxial_strain": {"(0 0 1)": {"HSE06": -154, "DD-r²SCAN": -139, "HSEsol": -137}}, "meV_per_%_of_strain_under_uniaxial_stress": {"[1 0 0]": {"HSE06": -91, "DD-r²SCAN": -106, "HSEsol": -105}}}}], "levels": [{"transition": "(+1/0)", "above_the_valence_band_eV": {"HSE06": 0.3, "DD-r²SCAN": 0.7, "HSEsol": 0.27}, "growth_of_its_distance_from_the_valence_band_meV_per_GPa": {"HSE06": -1, "DD-r²SCAN": 4, "HSEsol": 11}, "growth_of_its_distance_from_the_conduction_band_meV_per_GPa": {"HSE06": -2, "DD-r²SCAN": -2, "HSEsol": -5}}, {"transition": "(0/-1)", "notes": ["In HSEsol it lies outside the gap."], "above_the_valence_band_eV": {"HSE06": 5.21, "DD-r²SCAN": 5.67, "HSEsol": 5.23}, "growth_of_its_distance_from_the_valence_band_meV_per_GPa": {"HSE06": 11, "DD-r²SCAN": 23, "HSEsol": 25}, "growth_of_its_distance_from_the_conduction_band_meV_per_GPa": {"HSE06": -14, "DD-r²SCAN": -21, "HSEsol": -18}}], "agreement_of_the_methods": "Each of the defect's volumes and slopes has 3 to 4 methods. Of the 15 that aren't close to zero, they differ on the sign of 1 (the shift of (+1/0) from the valence band), and their range is a median 14% of the largest size. They differ on the order of the charges' volumes.", "series_in_HSE06": {"hydrostatic_pressure": {"volume_change_%": [-1.5, 0.0, 1.5], "pressure_GPa": [2.91, 0.0, -3.05], "band_gap_eV": [5.294, 5.296, 5.311], "charge_+1": {"change_in_formation_energy_meV": [103, 0, -135], "the_same_at_the_conduction_band_meV": [101, 0, -120], "mean_distance_from_Y_to_its_6_nearest_O_Å": [2.252, 2.261, 2.272], "mean_distance_from_F_to_its_2_nearest_Zr_Å": [2.194, 2.204, 2.215]}, "charge_0": {"change_in_formation_energy_meV": [116, 0, -120], "mean_distance_from_Y_to_its_6_nearest_O_Å": [2.239, 2.249, 2.26], "mean_distance_from_F_to_its_2_nearest_Zr_Å": [2.185, 2.192, 2.202]}, "charge_-1": {"change_in_formation_energy_meV": [162, 0, -145], "mean_distance_from_Y_to_its_6_nearest_O_Å": [2.24, 2.25, 2.261], "mean_distance_from_F_to_its_2_nearest_Zr_Å": [2.198, 2.205, 2.214]}, "(+1/0)_above_the_valence_band_eV": [0.312, 0.3, 0.315], "(0/-1)_above_the_valence_band_eV": [5.258, 5.212, 5.186]}, "biaxial_strain_on_(0 0 1)": {"strain_%": [-2.0, -1.0, 0.0, 1.0, 2.0], "stress_GPa": [-8.19, -4.09, 0.0, 3.97, 7.74], "volume_change_per_unit_strain": 1.05, "band_gap_eV": [5.553, 5.396, 5.296, 5.226, 5.17], "rise_of_the_valence_top_beyond_its_mean_slope_meV": [-42, -12, 0, -10, -36], "charge_+1": {"change_in_formation_energy_meV": [144, 82, 0, -100, -215], "the_same_at_the_conduction_band_meV": [400, 182, 0, -170, -341], "mean_distance_from_Y_to_its_6_nearest_O_Å": [2.248, 2.255, 2.261, 2.268, 2.274], "mean_distance_from_F_to_its_2_nearest_Zr_Å": [2.193, 2.197, 2.204, 2.211, 2.219]}, "charge_0": {"change_in_formation_energy_meV": [181, 95, 0, -96, -192], "mean_distance_from_Y_to_its_6_nearest_O_Å": [2.238, 2.243, 2.249, 2.255, 2.262], "mean_distance_from_F_to_its_2_nearest_Zr_Å": [2.189, 2.189, 2.192, 2.197, 2.2]}, "charge_-1": {"change_in_formation_energy_meV": [330, 162, 0, -148, -287], "mean_distance_from_Y_to_its_6_nearest_O_Å": [2.239, 2.244, 2.25, 2.257, 2.263], "mean_distance_from_F_to_its_2_nearest_Zr_Å": [2.199, 2.202, 2.205, 2.208, 2.212]}, "(+1/0)_above_the_valence_band_eV": [0.337, 0.313, 0.3, 0.304, 0.323], "(0/-1)_above_the_valence_band_eV": [5.361, 5.278, 5.212, 5.16, 5.117]}, "uniaxial_stress_along_[1 0 0]": {"strain_%": [-1.0, 0.0, 1.0], "stress_GPa": [-2.3, 0.0, 2.43], "volume_change_per_unit_strain": 0.47, "band_gap_eV": [5.296, 5.296, 5.285], "charge_+1": {"change_in_formation_energy_meV": [19, 0, -30], "the_same_at_the_conduction_band_meV": [19, 0, -41], "mean_distance_from_Y_to_its_6_nearest_O_Å": [2.26, 2.261, 2.264], "mean_distance_from_F_to_its_2_nearest_Zr_Å": [2.203, 2.204, 2.205]}, "charge_0": {"change_in_formation_energy_meV": [39, 0, -43], "mean_distance_from_Y_to_its_6_nearest_O_Å": [2.247, 2.249, 2.251], "mean_distance_from_F_to_its_2_nearest_Zr_Å": [2.192, 2.192, 2.194]}, "charge_-1": {"change_in_formation_energy_meV": [91, 0, -92], "mean_distance_from_Y_to_its_6_nearest_O_Å": [2.248, 2.25, 2.252], "mean_distance_from_F_to_its_2_nearest_Zr_Å": [2.205, 2.205, 2.206]}, "(+1/0)_above_the_valence_band_eV": [0.32, 0.3, 0.286], "(0/-1)_above_the_valence_band_eV": [5.264, 5.212, 5.163]}}, "run_times": ["HSE06 relaxation and search for lower states of the perfect supercell, in the DFT code (144 atoms): 37 s on one H200.", "HSE06 relaxation and search for lower states, in the DFT code, 3 runs (144 atoms): 33 to 48 s each on one H100.", "HSE06 relaxations and searches for lower states under strain of the perfect supercell, in the DFT code, 2 runs (144 atoms): 54 to 107 s each on one H100.", "HSE06 relaxations and searches for lower states under strain of the perfect supercell, in the DFT code (144 atoms): 51 s on one H200.", "HSE06 relaxations and searches for lower states under strain, in the DFT code, 3 runs (144 atoms): 208 to 294 s each on one H100.", "DD-r²SCAN relaxation and search for lower states of the perfect supercell, in the DFT code (144 atoms): 49 s on one H200.", "DD-r²SCAN relaxation and search for lower states, in the DFT code, 3 runs (144 atoms): 44 to 66 s each on one H100.", "r²SCAN relaxation and search for lower states of the perfect supercell, in the DFT code (144 atoms): 147 s on 8 vCPUs (AMD EPYC).", "r²SCAN relaxation and search for lower states, in the DFT code, 3 runs (144 atoms): 314 to 591 s each on 8 vCPUs (AMD EPYC 9755, Intel Xeon 6975P-C).", "HSEsol relaxation and search for lower states of the perfect supercell, in the DFT code (144 atoms): 46 s on one H200.", "HSEsol relaxation and search for lower states, in the DFT code, 3 runs (144 atoms): 48 to 61 s each on one H100."]}